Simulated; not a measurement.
{"formula": "YTiGe4", "space_group": "Amm2", "property": "Bader charges", "method": {"name": "r²SCAN, with Bader's analysis of the density", "program": "our DFT code", "known_error": "In our tests on over 100 crystals, our DFT code's and VASP's mean charges of an element differed by 0.01 e in the median, and by about 0.3 e at most, in perchlorates, where our DFT code's match a calculation with all the electrons."}, "notes": ["Sites are numbered by element in the order of the structure's list, and are given only where an element's atoms differ by 0.05 e or more.", "A Bader charge is not an oxidation state: in a salt it's usually smaller, and in an alloy it also counts how the atoms share the space.", "Our own script averages the atoms' charges, and gives any maximum of the density on a bond between two like atoms of a non-metal or metalloid to those atoms.", "Electrons between the atoms, as in an electride, count as an atom's unless the density has a maximum there."], "values": {"mean_charges_e": {"Y": 1.6, "Ti": 1.33, "Ge": -0.73}, "charges_of_unlike_sites_e": {"Ge1": -0.58, "Ge2": -0.71, "Ge3": -1.07, "Ge4": -0.57}, "mean_basin_volumes_Å3": {"Y": 15.4, "Ti": 11.1, "Ge": 21.4}}, "structure": {"cell": {"a": 3.767, "b": 3.794, "c": 15.678}, "sites": [["Y", "2a", 0, 0, 0], ["Ti", "2b", 0.5, 0, 0.215], ["Ge", "2a", 0, 0, 0.3488], ["Ge", "2a", 0, 0, 0.6775], ["Ge", "2b", 0.5, 0, 0.5722], ["Ge", "2b", 0.5, 0, 0.8469]], "relaxed_in": "r²SCAN", "starting_structure": "a guess, made by putting other elements into a structure that a learned potential had relaxed, and scaling its cell"}, "ground_state": {"method": "r²SCAN", "program": "our DFT code", "energy_above_hull_meV_per_atom": 46, "magnetic_order": "none"}, "run_times": {"this_property": ["Our DFT code, r²SCAN single point with Bader charges (6 atoms, 800 k-points): 34 s on 4 vCPUs (AMD EPYC)."]}}